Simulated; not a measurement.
{"material": "amorphous Si₈₃Ta₁₇ oxynitride with 5% N", "family": "silicate, aluminate and oxynitride glasses", "design": {"Al": 0, "Mg": 0, "Sr": 0, "La": 0, "Y": 0, "Sc": 0, "Ta": 17, "Ti": 0, "nitrogen": 5}, "nominal_atomic_percent": {"Si": 27.36, "Ta": 5.6, "O": 63.69, "N": 3.35}, "method": "One small cell of this glass, which a learned potential quenched from the melt. r²SCAN in the DFT code relaxed the atoms without spin, in a cell whose volume the potential had set, and HSE06 was run on the result. A gap lies between a cell's highest filled and lowest empty levels at Γ, so tail and defect states count. The formation energy is from the elements' crystals and O₂ and N₂ molecules, with no correction. The quench is many orders of magnitude faster than any real melt's, and the glass has no hydrogen or pores, so a deposited film may be denser or lighter. This composition may crystallise, unmix or lose nitrogen when it is really melted.", "check_against_measurements": "None of these values has been checked against measurements.", "atoms_in_the_cell": {"N": 3, "O": 52, "Si": 22, "Ta": 5}, "shows_crystalline_order": false, "formation_energy_ev_per_atom": -2.774, "r2scan_gap_ev": 3.669, "hse06_gap_ev": 4.669, "relaxation": {"converged": true, "steps": 9, "energy_change_ev": -0.191, "largest_force_left_ev_per_angstrom": 0.047}, "structure_from_the_learned_potential": {"cubic_cell_side_angstrom": 10.79, "positions_angstrom": {"N": [[2.791, 2.16, 2.591], [8.019, 7.097, 5.135], [0.86, 3.969, 2.926]], "O": [[8.9, 4.425, 2.929], [4.302, 1.969, 6.739], [10.106, 8.741, 4.42], [4.069, 8.375, 0.144], [6.472, 8.98, 10.022], [0.928, 8.532, 8.911], [10.305, 5.984, 4.4], [3.487, 4.509, 6.556], [3.573, 10.072, 6.935], [4.79, 8.198, 8.24], [5.623, 6.45, 9.997], [10.679, 4.134, 8.84], [2.387, 2.474, 5.07], [2.36, 1.102, 0.251], [3.313, 10.218, 2.02], [9.316, 10.37, 6.314], [5.494, 6.094, 4.114], [9.13, 4.484, 6.757], [8.313, 9.519, 1.202], [5.892, 10.352, 6.691], [0.358, 1.203, 2.101], [3.365, 5.366, 2.65], [4.01, 7.862, 2.804], [7.134, 4.712, 0.542], [10.08, 1.725, 7.439], [0.888, 9.131, 6.387], [4.895, 1.323, 1.109], [10.387, 3.116, 4.848], [1.462, 4.137, 0.195], [6.526, 5.959, 6.715], [9.636, 10.152, 8.915], [7.049, 0.562, 10.678], [2.943, 6.494, 4.901], [5.319, 8.051, 5.658], [9.565, 4.042, 0.451], [0.428, 10.209, 0.171], [0.005, 1.975, 10.362], [5.106, 0.645, 8.839], [9.298, 7.387, 2.512], [2.012, 6.853, 7.276], [0.497, 0.391, 4.673], [7.732, 0.94, 8.121], [5.798, 9.551, 1.698], [7.373, 2.697, 1.758], [1.027, 4.817, 6.104], [8.021, 5.983, 8.958], [4.287, 3.892, 0.774], [7.719, 7.05, 0.619], [10.079, 7.177, 7.288], [9.988, 8.02, 10.71], [1.799, 2.708, 7.546], [6.351, 2.725, 9.61]], "Si": [[6.344, 6.806, 5.324], [7.156, 6.043, 10.315], [2.395, 5.693, 6.201], [3.013, 2.933, 6.495], [8.9, 8.006, 1.103], [10.626, 9.241, 9.842], [4.887, 9.027, 6.846], [10.61, 9.892, 5.425], [9.378, 7.324, 4.13], [5.178, 8.006, 9.785], [0.775, 7.896, 7.432], [0.759, 0.931, 0.551], [4.275, 8.962, 1.673], [8.358, 3.976, 1.492], [6.601, 1.15, 9.224], [4.65, 0.504, 7.276], [6.885, 9.872, 0.54], [3.968, 6.479, 3.643], [3.363, 0.975, 1.529], [9.203, 0.382, 7.718], [10.301, 4.461, 3.825], [0.063, 3.599, 10.35]], "Ta": [[0.025, 3.435, 7.071], [1.063, 2.027, 3.757], [5.816, 2.891, 0.615], [8.456, 6.139, 7.057], [2.474, 3.948, 1.821]]}}, "structure_relaxed_by_dft": {"cubic_cell_side_angstrom": 10.79, "positions_angstrom": {"N": [[2.798, 2.209, 2.546], [8.037, 7.057, 5.173], [0.908, 3.992, 2.9]], "O": [[8.93, 4.464, 2.896], [4.284, 1.959, 6.714], [10.112, 8.747, 4.43], [4.078, 8.395, 0.191], [6.446, 9.013, 10.034], [0.924, 8.495, 8.931], [10.342, 6.012, 4.347], [3.468, 4.505, 6.526], [3.572, 10.063, 6.947], [4.779, 8.213, 8.264], [5.617, 6.469, 10.003], [10.683, 4.109, 8.844], [2.362, 2.486, 5.057], [2.342, 1.021, 0.236], [3.312, 10.234, 2.074], [9.287, 10.371, 6.305], [5.504, 6.075, 4.162], [9.1, 4.468, 6.733], [8.314, 9.551, 1.167], [5.882, 10.338, 6.676], [0.377, 1.205, 2.078], [3.398, 5.431, 2.619], [4.076, 7.901, 2.869], [7.177, 4.692, 0.501], [10.06, 1.722, 7.474], [0.861, 9.167, 6.418], [4.854, 1.308, 1.065], [10.402, 3.141, 4.796], [1.504, 4.048, 0.163], [6.542, 5.978, 6.774], [9.632, 10.126, 8.898], [7.013, 0.606, 10.689], [2.924, 6.482, 4.885], [5.303, 8.027, 5.685], [9.621, 3.977, 0.469], [0.392, 10.149, 0.194], [0.007, 1.911, 10.319], [5.102, 0.648, 8.804], [9.254, 7.427, 2.523], [2.045, 6.897, 7.243], [0.485, 0.404, 4.689], [7.72, 0.911, 8.12], [5.805, 9.604, 1.717], [7.395, 2.702, 1.775], [0.999, 4.848, 6.171], [8.05, 6.012, 9.004], [4.402, 3.898, 0.825], [7.642, 7.09, 0.656], [10.103, 7.167, 7.269], [9.919, 7.986, 10.68], [1.78, 2.697, 7.506], [6.334, 2.734, 9.578]], "Si": [[6.356, 6.791, 5.367], [7.143, 6.057, 10.336], [2.38, 5.697, 6.195], [3.004, 2.931, 6.469], [8.86, 8.024, 1.106], [10.595, 9.203, 9.839], [4.882, 9.022, 6.86], [10.595, 9.912, 5.431], [9.376, 7.336, 4.142], [5.163, 8.023, 9.811], [0.782, 7.906, 7.431], [0.743, 0.876, 0.531], [4.293, 8.991, 1.713], [8.374, 3.967, 1.473], [6.585, 1.157, 9.205], [4.645, 0.494, 7.245], [6.873, 9.899, 0.542], [3.996, 6.49, 3.665], [3.332, 0.969, 1.516], [9.196, 0.369, 7.712], [10.331, 4.491, 3.776], [0.09, 3.531, 10.343]], "Ta": [[0.022, 3.425, 7.08], [1.065, 2.023, 3.738], [5.848, 2.832, 0.614], [8.469, 6.127, 7.099], [2.507, 3.981, 1.809]]}}, "run_times": ["a learned potential's quench at 7 K/ps in LAMMPS, 4 melts to a run, 4 runs (400 to 401 atoms): 3,782 to 4,994 s each on 4 vCPUs (AMD EPYC).", "a learned potential's quench of 6 small cells in LAMMPS (82 atoms): 264 s on 4 vCPUs (AMD EPYC).", "r²SCAN relaxation, 6 runs (79 to 82 atoms): 43 to 122 s each on 16 vCPUs (AMD EPYC, Intel Xeon).", "r²SCAN single point, 6 runs (79 to 82 atoms): 6 to 11 s each on 16 vCPUs (AMD EPYC).", "HSE06 single point, 6 runs (79 to 82 atoms): 15 to 27 s each on 16 vCPUs (AMD EPYC)."]}